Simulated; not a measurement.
{"title": "Ordered monolayers of R–SH (R = biphenyl-4-yl) on bare GaN(10-10)", "method": "Plane-wave PAW DFT in VASP 6.6.1, at 0 K with no vibrations. rev-vdW-DF2 relaxed the structures, and r²SCAN+rVV10, optB88-vdW and BEEF-vdW are single points on those. The three vdW-DFs use VASP's recommended PAW datasets at 500 eV, and r²SCAN+rVV10 harder ones at 600 eV. The single points have real-space projectors, a dipole correction and on a metal a finer mesh of k-points than the relaxations. Smearing is Gaussian, of 0.15 eV on a metal and otherwise 0.03, and energies are extrapolated to none. At each density, rigid molecules with extended chains were packed from random starts, the learned potential PET-MAD-S with D3 relaxed and varied the best of those, and DFT relaxed the lowest few. The free molecule is the lowest of up to four conformers, with its chain extended. A second search on the potential began from the lowest arrangements of the heads and their protons that it had found with ethyl tails.", "known_errors": "This kind of calculation missed our marks against measured monolayers, each of which was compared at its measured density, or else at the one with the lowest energy per molecule. For 33 layers the change of work function was off by 0.5 to 0.6 eV (69 to 87%, by the functional), mostly too negative, which is about as poor as guessing one value. Only 8 of those were measured from a clean face, and there rev-vdW-DF2 was off by 0.4 eV (56%). The tilts of 22 were off by 23° (109%), mostly too large. The thicknesses of 13 were off by 18%, and the densities of 18 by 19%, both mostly too small. The energies are unchecked. A second, harder search of 55 random layers found a packing over 0.1 eV lower for 3 of them, by up to 0.3 eV (16%). It moved their changes of work function, which depend strongly on the packing, by about 0.14 eV (12%) on average, and by up to 1.6 eV. Finer k-points moved 16 layers' energies by at most 0.02 eV (0.3% on average). The layer is a perfect crystal with at most three molecules in its cell, on a flat face. So small a cell can space the heads unevenly, which overstates a layer's crowding. A real layer has disordered chains, domains and pinholes, and may rebuild the face, as thiolates do on Cu, Ag and Au by binding adatoms. The search started from the stated form of the head, with acidic protons free to move, so another form may be lower. No barrier to forming the layer, or to its falling apart, was calculated. The energies leave out the entropy that a gas loses on binding, and any solvent, so they don't by themselves say which density forms. ", "face": {"name": "bare GaN(10-10)", "made": "The slab was cut from the bulk crystal, with 4 bilayers and a bare, relaxed back. The lowest 2 are held. It keeps the lattice constants of r²SCAN+rVV10, and was relaxed again in each layer's own cell."}, "molecule": {"formula": "C₁₂H₁₀S", "smiles": "Sc1ccc(cc1)c1ccccc1", "R": "biphenyl-4-yl"}, "equation": "R–SH → RS* + H*", "notation": "* marks what is on the face, and a negative energy is downhill from the clean face and the gas. The H* is on one of the face's anions. A tilt is from the face's normal, and the thickness runs from the clean face's highest atom to each molecule's highest, both other than H, and is averaged over the cell's molecules. The change of work function is that of the vacuum level over the face, against that under the slab. It leaves out band bending.", "layers": [{"molecules_per_nm²": 4.06, "area_per_molecule_Å²": 24.7, "molecules_in_the_cell": 2, "k_points": "2×3", "energy_of_the_equation_per_molecule_eV": {"rev-vdW-DF2": -3.34, "r²SCAN+rVV10": -3.59, "optB88-vdW": -3.69, "BEEF-vdW": -2.9}, "energy_per_area_in_rev-vdW-DF2_eV_per_nm²": -13.6, "change_of_work_function_eV": {"rev-vdW-DF2": -0.67, "r²SCAN+rVV10": -0.62, "optB88-vdW": -0.66, "BEEF-vdW": -0.53}, "tilt_of_each_tail_degrees": [33, 37], "thickness_Å": 9.2, "each_molecule's_bonds_to_the_face_Å": ["S–Ga 2.46, S–Ga 2.48", "S–Ga 2.30"], "packings_relaxed_with_the_potential": 398, "DFT's_other_packings_above_it_eV_per_molecule": [0.08, 0.14]}, {"molecules_per_nm²": 3.04, "area_per_molecule_Å²": 32.9, "molecules_in_the_cell": 1, "k_points": "3×3", "energy_of_the_equation_per_molecule_eV": {"rev-vdW-DF2": -3.39, "r²SCAN+rVV10": -3.63, "optB88-vdW": -3.73, "BEEF-vdW": -3.04}, "energy_per_area_in_rev-vdW-DF2_eV_per_nm²": -10.3, "change_of_work_function_eV": {"rev-vdW-DF2": -0.71, "r²SCAN+rVV10": -0.66, "optB88-vdW": -0.71, "BEEF-vdW": -0.61}, "tilt_of_each_tail_degrees": [49], "thickness_Å": 7.6, "each_molecule's_bonds_to_the_face_Å": ["S–Ga 2.40, S–Ga 2.70"], "packings_relaxed_with_the_potential": 183, "DFT's_other_packings_above_it_eV_per_molecule": [0.02, 0.07]}, {"molecules_per_nm²": 2.43, "area_per_molecule_Å²": 41.1, "molecules_in_the_cell": 2, "k_points": "2×2", "energy_of_the_equation_per_molecule_eV": {"rev-vdW-DF2": -3.45, "r²SCAN+rVV10": -3.74, "optB88-vdW": -3.75, "BEEF-vdW": -2.97}, "energy_per_area_in_rev-vdW-DF2_eV_per_nm²": -8.4, "change_of_work_function_eV": {"rev-vdW-DF2": -0.77, "r²SCAN+rVV10": -0.73, "optB88-vdW": -0.76, "BEEF-vdW": -0.68}, "tilt_of_each_tail_degrees": [58, 59], "thickness_Å": 6.5, "each_molecule's_bonds_to_the_face_Å": ["S–Ga 2.26", "S–Ga 2.31, C–Ga 2.35"], "packings_relaxed_with_the_potential": 401, "DFT's_other_packings_above_it_eV_per_molecule": [0.06, 0.1]}], "between_the_densities": {"molecules_per_nm²_with_the_lowest_energy_per_molecule": {"rev-vdW-DF2": 2.43, "r²SCAN+rVV10": 2.43, "optB88-vdW": 2.43, "BEEF-vdW": 3.04}, "one_density_is_within_0.05_eV_of_the_lowest_in_every_method": false, "energy_of_each_added_molecule_eV": {"from 2.43 to 3.04 per nm²": {"rev-vdW-DF2": -3.2, "r²SCAN+rVV10": -3.2, "optB88-vdW": -3.6, "BEEF-vdW": -3.3}, "from 3.04 to 4.06 per nm²": {"rev-vdW-DF2": -3.2, "r²SCAN+rVV10": -3.5, "optB88-vdW": -3.6, "BEEF-vdW": -2.5}}, "note": "An added molecule's energy is a small difference between two layers, which magnifies their errors several times."}, "structure_of_one_layer": {"molecules_per_nm²": 4.06, "cell_Å": [[-8.053, 1.516, 0.0], [-0.323, -6.063, 0.0], [0.0, 0.0, 42.0]], "atoms_Å": ["Ga -1.47 -0.62 1.25 held", "N -2.65 -5.10 1.00 held", "Ga -1.55 -3.80 1.80 held", "N -2.48 -2.09 1.88 held", "Ga -0.33 -6.04 3.78 held", "N -1.26 -4.34 3.73 held", "Ga -8.21 -1.52 4.62 held", "N -1.09 -1.32 4.65 held", "Ga -6.99 -3.78 6.51", "N -7.94 -2.07 6.48", "Ga -1.56 -3.77 7.46", "N -2.48 -2.05 7.45", "Ga -8.07 1.54 9.29", "N -1.25 -4.33 9.37", "Ga -0.09 -3.00 10.17", "N -3.91 -2.80 10.19", "Ga -7.06 -3.65 1.25 held", "N -7.91 -2.07 1.00 held", "Ga -6.81 -0.77 1.80 held", "N -7.74 0.94 1.88 held", "Ga -5.59 -3.01 3.78 held", "N -6.52 -1.31 3.73 held", "Ga -5.42 -0.00 4.62 held", "N -6.68 -4.35 4.65 held", "Ga -4.18 -2.28 6.52", "N -5.10 -0.56 6.48", "Ga -6.82 -0.75 7.35", "N -7.76 0.97 7.45", "Ga -5.52 -3.04 9.27", "N -6.51 -1.35 9.15", "Ga -5.46 -0.08 10.18", "N -1.08 -1.34 10.19", "Ga -4.27 -2.13 1.25 held", "N -5.12 -0.56 1.00 held", "Ga -4.02 0.75 1.80 held", "N -5.27 -3.61 1.88 held", "Ga -2.80 -1.50 3.78 held", "N -3.73 0.21 3.73 held", "Ga -2.95 -4.55 4.62 held", "N -3.88 -2.83 4.65 held", "Ga -1.40 -0.74 6.51", "N -2.65 -5.09 6.52", "Ga -4.35 -5.32 7.45", "N -5.29 -3.61 7.41", "Ga -2.85 -1.53 9.34", "N -3.73 0.21 9.35", "Ga -3.02 -4.45 10.31", "N -6.66 -4.39 10.18", "S 1.54 -2.82 12.03", "C 1.01 -1.76 13.35", "C -0.07 -2.16 14.16", "C -0.39 -1.41 15.29", "C 0.33 -0.26 15.65", "C 1.38 0.14 14.80", "C 1.72 -0.60 13.66", "C 0.03 0.48 16.90", "C 0.60 1.74 17.16", "C 0.37 2.41 18.36", "C -0.46 1.84 19.34", "C -1.05 0.60 19.09", "C -0.80 -0.07 17.89", "H -0.64 -3.06 13.93", "H -1.23 -1.75 15.90", "H 2.00 1.01 15.03", "H 2.58 -0.29 13.07", "H 1.24 2.22 16.42", "H 0.85 3.38 18.54", "H -0.64 2.36 20.28", "H -1.71 0.14 19.83", "H -1.27 -1.05 17.74", "S -2.33 0.72 12.40", "C -2.81 1.84 13.70", "C -2.70 1.34 15.00", "C -3.04 2.13 16.10", "C -3.51 3.45 15.94", "C -3.62 3.93 14.62", "C -3.27 3.15 13.52", "C -3.86 4.27 17.13", "C -4.55 5.50 17.00", "C -4.85 6.28 18.11", "C -4.50 5.86 19.39", "C -3.84 4.64 19.55", "C -3.52 3.86 18.43", "H -2.35 0.32 15.16", "H -2.94 1.69 17.09", "H -3.96 4.95 14.43", "H -3.38 3.56 12.51", "H -4.85 5.85 16.01", "H -5.37 7.24 17.97", "H -4.75 6.48 20.26", "H -3.57 4.29 20.54", "H -2.98 2.93 18.59", "H -6.80 -4.08 11.15", "H -1.22 -1.04 11.17"]}, "run_times": ["rev-vdW-DF2 relaxation of a molecule in VASP, with the learned potential PET-MAD-S choosing the steps (23 atoms): 359 s on 32 vCPUs (AMD EPYC).", "single points of a molecule in VASP, in rev-vdW-DF2, optB88-vdW, BEEF-vdW (23 atoms): 350 s on 32 vCPUs (AMD EPYC).", "single points of a molecule in VASP, in r²SCAN+rVV10 (23 atoms): 216 s on 32 vCPUs (Intel Xeon).", "search over packings with the learned potential PET-MAD-S and D3, 12 runs (66 to 126 atoms): 314 to 1,118 s each on 32 vCPUs (AMD EPYC, Intel Xeon).", "rev-vdW-DF2 relaxation in VASP, with the learned potential PET-MAD-S choosing the steps, 12 runs (55 to 126 atoms): 316 to 2,081 s each on 32 vCPUs (AMD EPYC, Intel Xeon).", "rev-vdW-DF2 relaxation in VASP, with the learned potential PET-MAD-S choosing the steps, 6 runs (32 to 48 atoms): 454 to 803 s each on 16 vCPUs (AMD EPYC, Intel Xeon).", "single points in VASP, in rev-vdW-DF2, optB88-vdW, BEEF-vdW, 4 runs (55 to 126 atoms): 728 to 2,449 s each on 32 vCPUs (AMD EPYC, Intel Xeon).", "single points in VASP, in r²SCAN+rVV10, 6 runs (32 to 126 atoms): 964 to 4,617 s each on 32 vCPUs (AMD EPYC, Intel Xeon).", "single points in VASP, in rev-vdW-DF2, with spin, 3 runs (55 to 126 atoms): 415 to 1,144 s each on 32 vCPUs (AMD EPYC, Intel Xeon).", "single points in VASP, in rev-vdW-DF2, optB88-vdW, BEEF-vdW, 2 runs (32 to 48 atoms): 1,254 to 1,532 s each on 16 vCPUs (AMD EPYC).", "search over packings with the learned potential PET-MAD-S and D3, 6 runs (41 to 55 atoms): 248 to 290 s each on 16 vCPUs (AMD EPYC)."]}